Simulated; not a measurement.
{"series": "Pairs of Ag on a site of Zn with a defect between the sites in wurtzite ZnO, at the charge +1", "what_changes": "the partner", "about": "These values are gathered from the members' own records, and the series may have further members that aren't given here. A pair of members is compared in the methods that have both. The methods disagree on it if two put it in opposite orders, each by more than any stated margin, and it's otherwise too close to tell if one is within that margin. Signs are counted likewise. A percentage is null where the mean size is within the margin. Agreement between methods doesn't show that they're right.", "quantities": [{"quantity": "the relaxation volume with the Fermi level tied to the conduction band's edge, in Å³", "methods_and_checks": ["Plane-wave PAW DFT, from supercells' stresses, with each method on its own lattice. Against measurements, and as a share of their mean size, HSE06 missed the volumes of 12 dopants in Si, Ge, GaAs and diamond by 20% on average, the pressure shifts of 16 levels in Si, Ge, GaAs and InP by 19%, and the traceless dipoles of 6 defects in Si and diamond by 26%, with every clear sign right. Most of those levels' shifts are largely the band's own. No other host was checked, and so no oxide or nitride."], "members": [{"member": "an interstitial H", "HSE06": 15.8, "DD-r²SCAN": 14.9, "r²SCAN": 14.9}, {"member": "an interstitial Li", "HSE06": 14.7, "DD-r²SCAN": 14.1, "r²SCAN": 14.0}, {"member": "an interstitial Zn", "HSE06": 21.7, "DD-r²SCAN": 20.7, "r²SCAN": 20.6}], "agreement": {"margin": 0.7, "all methods": {"on_each_member's_sign": {"agree": 3, "disagree": 0}, "on_each_pair's_order": {"agree": 3, "disagree": 0}}, "DD-r²SCAN against HSE06": {"on_each_member's_sign": {"agree": 3, "disagree": 0}, "on_each_pair's_order": {"agree": 3, "disagree": 0}, "mean_difference": -0.833, "mean_absolute_difference_as_percent_of_the_mean_size": 4.8, "mean_absolute_difference_in_changes_between_members_as_percent_of_their_mean_size": 5.7}, "r²SCAN against HSE06": {"on_each_member's_sign": {"agree": 3, "disagree": 0}, "on_each_pair's_order": {"agree": 3, "disagree": 0}, "mean_difference": -0.9, "mean_absolute_difference_as_percent_of_the_mean_size": 5.2, "mean_absolute_difference_in_changes_between_members_as_percent_of_their_mean_size": 5.7}}}]}